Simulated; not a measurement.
{"material": "R-3c TeO₃(11-20) on F-43m InP(110)", "family": "junctions of semiconductors and insulators", "design": {"substrate": "InP", "film": "TeO3", "fit": 1}, "method": "One abrupt interface between two stoichiometric slabs in vacuum, at 0 K, with the film strained to the substrate. Indices are on the axes of each space group's standard setting. Each crystal was relaxed beforehand in r²SCAN+rVV10 in VASP. The learned potential PET-MAD ranked its faces and endings, and with D3 chose the arrangement, and but for magnetic metals and some other magnets set the film's thinning and inner displacements and each slab's far face, which DFT holds as they are. r²SCAN+rVV10 in our DFT code (PAW, 480 eV, dipole correction) relaxed up to 6 Å on each side of the interface, and the same atoms of each slab alone, for up to three pairs of endings. The values are those of the pair with the highest work of separation less the cost of its two cuts, which is the potential's less what the bare slabs gain in DFT. Band edges are those of the unstrained bulk crystals in HSE06, plus any spin–orbit shift from r²SCAN in VASP, lined up by the atoms' potentials in each slab's middle, and followed to the interface along any field there.", "check_against_measurements": {"summary": "The valence offsets were compared with published measurements on 103 pairs, whatever face was measured, and the conduction offsets on 40, many of them derived from measured gaps. They were 0.91 and 0.93 eV off (root mean square). Half of the valence offsets were within 0.38 eV, but 19 missed by over 1 eV, and the worst by 3.9 eV. Sorted afterwards, those with a face that is said to be made neutral by a partly filled plane, or with a warning of a field, did no better than predicting no change, and those with a gap of over 6 eV were about 1.2 eV off. The work and the dipole are unchecked. About a fifth of the library was added after this comparison: most of its magnets, ordered alloys and semimetals, every crystal of over 24 atoms, and those with Pr, Nd or a noble gas.", "properties": {"valence offset": {"bar": "missed, with a mean error in a change of 0.92 eV, against a bar of 0.35 and 1.76 for predicting no change", "least_change_taken_as_resolved": "0.95 eV"}, "conduction offset": {"bar": "missed, with a mean error in a change of 0.70 eV, against a bar of 0.35 and 1.42 for predicting no change", "least_change_taken_as_resolved": "0.95 eV"}}}, "known_limit": "Our DFT code often warns that a k-mesh, which is shifted off Γ, lacks the crystal's symmetry. For 107 bulk crystals with that warning, the HSE06 gaps were within 0.1 eV of VASP's. Its effect on the slabs is untested.", "warnings": ["Nothing tests how far the two crystals would react in time, or whether this interface could be grown. Other faces, endings or oxygen contents can give very different values."], "caution": "Some of these results are doubtful; see the notes after them.", "substrate": {"formula": "InP", "space_group": "F-43m", "lattice_lengths_A": [5.886, 5.886, 5.886], "face": "(110)", "cells_in_the_ending": 1, "outer_planes_before_relaxing": "InP, InP at 2.1 Å", "on_the_relaxed_bare_face": "each element's outermost atom lies at a depth of 0.0 Å for P and 0.7 Å for In", "hse06_gap_eV": 1.38, "r2scan_rvv10_gap_without_spin_orbit_coupling_eV": 1.06, "spin_orbit_coupling_included": true, "bare_ionisation_energy_eV": 5.61, "bare_electron_affinity_eV": 4.23}, "film": {"formula": "TeO3", "space_group": "R-3c", "lattice_lengths_A": [4.883, 4.883, 13.041], "face": "(11-20)", "cells_in_the_ending": 1, "outer_planes_before_relaxing": "O₃, Te₂ at 0.9 Å, O₃ at 1.7 Å, O₃ at 2.5 Å", "on_the_relaxed_bare_face": "each element's outermost atom lies at a depth of 0.0 Å for O and 1.5 Å for Te", "note": "The lattice lengths are the unstrained crystal's, and the bare levels the strained film's.", "hse06_gap_eV": 3.15, "r2scan_rvv10_gap_without_spin_orbit_coupling_eV": 2.13, "spin_orbit_coupling_included": true, "bare_ionisation_energy_eV": 11.36, "bare_electron_affinity_eV": 8.21}, "fit": "2 cells of TeO₃(11-20) on 3 of InP(110), with [2-201] along [1-1-2], in 73.5 Å² and 194 atoms; the film is strained by +4.4% and −4.2% in the plane and +0.5% along its normal", "values": {"valence_offset_eV": -2.52, "conduction_offset_eV": -0.75, "work_of_separation_J_per_m2": 2.77, "shortest_distance_across_A": 1.57, "interface_dipole_eV": 3.23, "alignment": "staggered (type II), with the lower conduction edge in TeO₃ and the higher valence edge in InP"}, "standard_errors": {"work_of_separation_J_per_m2": 0.1, "valence_offset_eV": 0.12, "conduction_offset_eV": 0.12, "interface_dipole_eV": 0.82, "shortest_distance_across_A": 0.02}, "definitions": {"valence_offset_eV": "The film's valence edge less the substrate's.", "conduction_offset_eV": "The film's conduction edge less the substrate's.", "work_of_separation_J_per_m2": "The energy to part the interface into two relaxed slabs, with the film still strained.", "shortest_distance_across_A": "The shortest distance between an atom of the substrate and one of the film.", "interface_dipole_eV": "How far joining raises the film's levels against the substrate's, from where a common vacuum level puts them.", "standard_errors": "Rough allowances for tied endings, a field in a slab, charge in r²SCAN's bands or a semimetal's gap on the k-mesh. They aren't statistical, and leave out the method's own error."}, "search": ["the learned potential PET-MAD, with D3's dispersion, relaxed 48 placings of 2 pairs of endings, and has a work of separation of 2.38 J/m² for this one", "InP ends, before relaxing and in one cell of its face, in InP, InP at 2.1 Å", "TeO₃ ends, before relaxing and in one cell of its face, in O₃, Te₂ at 0.9 Å, O₃ at 1.7 Å, O₃ at 2.5 Å"], "other_endings": ["in the same DFT with TeO₃ ending in O, O₂ at 0.8 Å, Te₂ at 1.6 Å, O₃ at 2.4 Å (the cut goes through a plane of O₃, and leaves it partly filled, with O), which ranks 0.04 J/m² behind: valence offset −2.76 eV, conduction offset −1.00 eV, dipole +1.59 eV and work of separation 2.58 J/m², with a bare ionisation energy of 9.96 eV for TeO₃ and O–P nearest across (its joined cell's furthest atom, of O, moved 2.55 Å; less sure, for states deep in a bare slab's gap, a rearranged joined cell, a rearranged bare slab and the start of a reaction or of mixing)", "another pair of endings ties with the first, in this ranking or in the potential's alone, so its values could have come first"], "bonding": "shortest distance across 1.57 Å (O–P, the film's atom first); contacts within 1.17 times their covalent radii and 0.7 Å of both atoms' shortest: O–P 5.4 per nm² at 1.57–1.59 Å, O–In 4.1 per nm² at 2.06–2.31 Å", "structure": {"cell_A": [[4.162, 5.886, 0.0], [-8.324, 5.886, 0.0], [0.0, 0.0, 56.0]], "symbols": "In P In P In P In P In P In P In P In P In P In P In P In P In P In P In P In P In P In P In P In P In P In P In P In P In P In P In P In P In P In P In P In P In P O O O Te Te O O O O O O Te Te O O O O O O Te Te O O O O O O Te Te O O O O O O Te Te O O O O O O Te Te O O O O O O Te Te O O O O O O Te Te O O O O O O Te Te O O O O O O Te Te O O O O O O Te Te O O O O O O Te Te O O O O O O Te Te O O O O O O Te Te O O O O O O Te Te O O O O O O Te Te O O O", "substrate_atoms": 66, "positions_from_the_learned_potential_A": [[-4.16, 5.47, 7.2], [-2.08, 10.12, 6.54], [-2.08, 8.82, 8.76], [-4.16, 7.35, 8.86], [-4.16, 5.87, 10.96], [-2.08, 10.27, 10.9], [-2.08, 8.83, 13.0], [-4.16, 7.36, 13.0], [-4.16, 5.89, 15.08], [-2.08, 10.3, 15.08], [-2.08, 8.83, 17.17], [-4.16, 7.36, 17.17], [-4.16, 5.89, 19.25], [-2.08, 10.3, 19.25], [-2.08, 8.83, 21.33], [-4.16, 7.36, 21.33], [-4.16, 5.88, 23.43], [-6.25, 4.43, 23.36], [-2.14, 8.75, 25.34], [-4.24, 7.36, 25.5], [-4.18, 5.81, 27.57], [-1.98, 10.11, 27.45], [-4.16, 11.35, 7.2], [2.08, 4.23, 6.54], [-6.24, 8.82, 8.76], [0.0, 1.47, 8.86], [-4.16, 11.75, 10.96], [2.08, 4.38, 10.9], [2.08, 2.94, 13.0], [0.0, 1.47, 13.0], [0.0, 0.0, 15.08], [2.08, 4.41, 15.08], [2.08, 2.94, 17.17], [0.0, 1.47, 17.17], [0.0, 0.0, 19.25], [2.08, 4.41, 19.25], [2.08, 2.94, 21.33], [0.0, 1.47, 21.33], [-0.0, 0.02, 23.42], [2.08, 4.44, 23.38], [2.05, 2.99, 25.45], [0.03, 1.45, 25.53], [-8.16, 5.84, 27.62], [2.22, 4.35, 27.59], [-0.0, 5.47, 7.2], [-2.08, 4.23, 6.54], [-2.08, 2.93, 8.76], [0.0, 7.35, 8.86], [0.0, 5.87, 10.96], [-2.08, 4.38, 10.9], [-2.08, 2.94, 13.0], [-0.0, 7.36, 13.0], [0.0, 5.89, 15.08], [-2.08, 4.41, 15.08], [-2.08, 2.94, 17.17], [-0.0, 7.36, 17.17], [0.0, 5.89, 19.25], [-2.08, 4.41, 19.25], [-2.08, 2.94, 21.33], [-0.0, 7.36, 21.33], [0.02, 5.91, 23.45], [-2.06, 4.43, 23.38], [-1.97, 3.02, 25.53], [0.06, 7.45, 25.51], [0.68, 6.45, 27.74], [-1.85, 5.01, 27.11], [-0.4, 8.96, 49.46], [-0.37, 6.03, 49.41], [-2.52, 4.6, 48.61], [-1.38, 6.04, 47.94], [-3.62, 3.13, 47.94], [-0.44, 7.54, 47.09], [-1.95, 2.49, 47.18], [-3.06, 6.67, 47.17], [-0.99, 5.05, 46.36], [-4.02, 4.12, 46.37], [-2.51, 9.0, 46.16], [-5.65, 4.59, 45.47], [-3.52, 7.52, 45.47], [-4.59, 6.05, 44.79], [-1.92, 6.97, 44.59], [-3.09, 2.2, 44.59], [-1.0, 9.53, 43.88], [0.15, 5.52, 43.87], [-2.5, 4.59, 43.65], [-1.46, 6.06, 42.95], [-3.54, 3.11, 42.95], [-0.42, 7.53, 42.3], [-1.91, 2.56, 42.1], [-3.1, 6.61, 42.09], [-1.02, 5.14, 41.35], [-3.99, 4.03, 41.35], [-2.5, 9.0, 41.16], [-5.62, 4.59, 40.5], [-3.54, 7.53, 40.5], [-4.59, 6.06, 39.84], [-1.91, 6.98, 39.64], [-3.1, 2.19, 39.64], [-5.18, 3.67, 38.9], [0.17, 5.5, 38.9], [-2.5, 4.59, 38.7], [-1.46, 6.06, 38.05], [-3.54, 3.11, 38.05], [-0.42, 7.53, 37.39], [-1.91, 2.56, 37.19], [-3.1, 6.61, 37.19], [-1.02, 5.14, 36.45], [-3.99, 4.03, 36.44], [-2.5, 9.0, 36.25], [-5.62, 4.59, 35.59], [-3.54, 7.53, 35.59], [-4.57, 6.05, 34.87], [-1.94, 6.99, 34.61], [-3.06, 2.17, 34.6], [-5.16, 3.66, 33.94], [0.16, 5.51, 33.94], [-2.43, 4.52, 33.62], [-1.44, 6.05, 33.03], [-3.58, 3.11, 33.02], [-0.34, 7.46, 32.29], [-2.01, 2.52, 31.89], [-3.05, 6.51, 32.03], [-0.91, 5.2, 31.32], [-4.06, 4.05, 31.35], [-2.47, 9.03, 31.64], [-1.68, 1.32, 30.44], [0.47, 4.1, 30.58], [-0.6, 1.48, 28.92], [-0.9, 5.09, 28.38], [0.94, 7.66, 29.43], [3.76, 6.02, 49.46], [-4.54, 8.97, 49.41], [-6.68, 7.54, 48.61], [-5.54, 8.98, 47.94], [-7.78, 6.07, 47.94], [-4.6, 10.48, 47.09], [-6.11, 5.43, 47.18], [1.1, 3.73, 47.17], [-5.15, 7.99, 46.36], [0.14, 1.18, 46.37], [1.65, 6.06, 46.16], [-1.49, 1.65, 45.47], [0.64, 4.57, 45.47], [-0.43, 3.11, 44.79], [2.24, 4.03, 44.59], [-7.25, 5.15, 44.59], [3.16, 6.59, 43.88], [-4.01, 8.47, 43.87], [-6.67, 7.53, 43.65], [-5.62, 9.0, 42.95], [-7.71, 6.06, 42.95], [-4.59, 10.47, 42.3], [-6.07, 5.5, 42.1], [1.06, 3.67, 42.09], [-5.18, 8.09, 41.35], [0.17, 1.08, 41.35], [1.66, 6.06, 41.16], [-1.46, 1.64, 40.5], [0.62, 4.59, 40.5], [-0.42, 3.12, 39.84], [2.25, 4.03, 39.64], [-7.26, 5.14, 39.64], [-1.02, 0.73, 38.9], [-3.99, 8.44, 38.9], [-6.67, 7.53, 38.7], [-5.62, 9.0, 38.05], [-7.71, 6.06, 38.05], [-4.59, 10.47, 37.39], [-6.07, 5.5, 37.19], [1.06, 3.67, 37.19], [-5.18, 8.09, 36.45], [0.17, 1.08, 36.44], [1.66, 6.06, 36.25], [-1.46, 1.64, 35.59], [0.62, 4.59, 35.59], [-0.42, 3.12, 34.88], [2.26, 4.09, 34.68], [-3.09, 10.98, 34.67], [-1.03, 0.76, 33.93], [-3.98, 8.42, 33.94], [-6.68, 7.56, 33.81], [-5.59, 8.99, 33.13], [-7.73, 6.09, 33.11], [-4.62, 10.49, 32.41], [-6.05, 5.68, 32.25], [1.06, 3.62, 32.28], [-5.18, 8.13, 31.41], [0.05, 1.0, 31.37], [1.95, 5.38, 30.52], [-5.77, 4.6, 30.7], [-3.5, 7.68, 30.59], [-4.47, 6.13, 29.63], [2.0, 3.37, 28.78], [-1.81, 9.01, 28.54]], "relaxed_positions_A": [[-4.16, 5.47, 7.2], [-2.08, 10.12, 6.54], [-2.08, 8.82, 8.76], [-4.16, 7.35, 8.86], [-4.16, 5.87, 10.96], [-2.08, 10.27, 10.9], [-2.08, 8.83, 13.0], [-4.16, 7.36, 13.0], [-4.16, 5.89, 15.08], [-2.08, 10.3, 15.08], [-2.08, 8.83, 17.17], [-4.16, 7.36, 17.17], [-4.16, 5.89, 19.25], [-2.08, 10.3, 19.25], [-2.08, 8.83, 21.33], [-4.16, 7.36, 21.33], [-4.15, 5.9, 23.44], [-6.22, 4.4, 23.39], [-2.07, 8.75, 25.4], [-4.15, 7.3, 25.59], [-4.12, 5.77, 27.66], [-1.88, 10.05, 27.53], [-4.16, 11.35, 7.2], [2.08, 4.23, 6.54], [-6.24, 8.82, 8.76], [0.0, 1.47, 8.86], [-4.16, 11.75, 10.96], [2.08, 4.38, 10.9], [2.08, 2.94, 13.0], [0.0, 1.47, 13.0], [0.0, 0.0, 15.08], [2.08, 4.41, 15.08], [2.08, 2.94, 17.17], [0.0, 1.47, 17.17], [0.0, 0.0, 19.25], [2.08, 4.41, 19.25], [2.08, 2.94, 21.33], [0.0, 1.47, 21.33], [0.02, -0.04, 23.37], [2.12, 4.35, 23.46], [2.05, 2.86, 25.55], [0.04, 1.34, 25.48], [-8.13, 5.61, 27.48], [2.16, 4.37, 27.62], [-0.0, 5.47, 7.2], [-2.08, 4.23, 6.54], [-2.08, 2.93, 8.76], [0.0, 7.35, 8.86], [0.0, 5.87, 10.96], [-2.08, 4.38, 10.9], [-2.08, 2.94, 13.0], [0.0, 7.36, 13.0], [0.0, 5.89, 15.08], [-2.08, 4.41, 15.08], [-2.08, 2.94, 17.17], [0.0, 7.36, 17.17], [0.0, 5.89, 19.25], [-2.08, 4.41, 19.25], [-2.08, 2.94, 21.33], [0.0, 7.36, 21.33], [0.09, 5.87, 23.41], [-2.03, 4.46, 23.35], [-1.91, 2.99, 25.4], [0.1, 7.43, 25.45], [0.64, 6.43, 27.7], [-2.18, 4.13, 27.67], [-0.54, 9.06, 49.46], [-0.52, 6.13, 49.41], [-2.66, 4.7, 48.61], [-1.52, 6.14, 47.94], [-3.76, 3.23, 47.94], [-0.58, 7.64, 47.09], [-2.09, 2.59, 47.18], [-3.2, 6.78, 47.17], [-1.13, 5.15, 46.36], [-4.16, 4.22, 46.37], [-2.66, 9.11, 46.16], [-5.79, 4.69, 45.47], [-3.67, 7.62, 45.47], [-4.73, 6.16, 44.79], [-2.06, 7.07, 44.59], [-3.23, 2.3, 44.59], [-1.14, 9.63, 43.88], [0.01, 5.63, 43.87], [-2.65, 4.69, 43.65], [-1.6, 6.16, 42.95], [-3.69, 3.22, 42.96], [-0.57, 7.63, 42.3], [-2.05, 2.66, 42.1], [-3.24, 6.71, 42.09], [-1.16, 5.25, 41.36], [-4.13, 4.13, 41.35], [-2.65, 9.1, 41.16], [-5.77, 4.69, 40.5], [-3.69, 7.63, 40.5], [-4.73, 6.16, 39.84], [-2.05, 7.08, 39.64], [-3.24, 2.3, 39.64], [-5.32, 3.77, 38.9], [0.03, 5.6, 38.9], [-2.65, 4.69, 38.7], [-1.6, 6.16, 38.05], [-3.69, 3.22, 38.05], [-0.57, 7.63, 37.39], [-2.05, 2.66, 37.19], [-3.24, 6.71, 37.19], [-1.16, 5.25, 36.45], [-4.13, 4.13, 36.45], [-2.65, 9.1, 36.25], [-5.77, 4.69, 35.59], [-3.69, 7.63, 35.59], [-4.75, 6.17, 34.92], [-2.14, 7.06, 34.64], [-3.21, 2.26, 34.7], [-5.28, 3.73, 34.0], [-0.06, 5.59, 33.99], [-2.68, 4.63, 33.69], [-1.66, 6.09, 33.05], [-3.71, 3.12, 33.05], [-0.6, 7.53, 32.39], [-2.25, 2.41, 32.16], [-3.23, 6.61, 32.07], [-1.15, 5.18, 31.42], [-4.23, 4.04, 31.4], [-2.62, 9.1, 31.65], [-1.42, 1.8, 30.34], [0.38, 4.46, 30.45], [-0.39, 1.05, 28.96], [-0.93, 4.84, 28.33], [1.51, 8.72, 28.42], [3.62, 6.12, 49.46], [-4.68, 9.07, 49.41], [-6.82, 7.64, 48.61], [-5.69, 9.09, 47.94], [-7.92, 6.17, 47.94], [-4.74, 10.58, 47.09], [-6.25, 5.53, 47.18], [0.96, 3.83, 47.17], [-5.3, 8.09, 46.36], [-0.0, 1.28, 46.37], [1.51, 6.16, 46.16], [-1.63, 1.75, 45.47], [0.5, 4.68, 45.47], [-0.57, 3.21, 44.79], [2.1, 4.13, 44.59], [-7.39, 5.25, 44.59], [3.02, 6.69, 43.88], [-4.15, 8.57, 43.87], [-6.81, 7.63, 43.65], [-5.77, 9.1, 42.95], [-7.85, 6.16, 42.96], [-4.73, 10.57, 42.3], [-6.22, 5.61, 42.1], [0.92, 3.77, 42.09], [-5.32, 8.19, 41.36], [0.03, 1.19, 41.35], [1.52, 6.16, 41.16], [-1.6, 1.75, 40.5], [0.48, 4.69, 40.5], [-0.57, 3.22, 39.84], [2.11, 4.13, 39.64], [-7.4, 5.24, 39.64], [-1.16, 0.83, 38.9], [-4.13, 8.54, 38.9], [-6.81, 7.63, 38.7], [-5.77, 9.1, 38.05], [-7.85, 6.16, 38.05], [-4.73, 10.57, 37.39], [-6.22, 5.61, 37.19], [0.92, 3.77, 37.19], [-5.32, 8.19, 36.45], [0.03, 1.19, 36.45], [1.52, 6.16, 36.25], [-1.6, 1.75, 35.59], [0.48, 4.69, 35.59], [-0.57, 3.22, 34.93], [2.1, 4.22, 34.67], [-3.18, 11.16, 34.7], [-1.08, 0.83, 34.01], [-4.15, 8.57, 33.98], [-6.86, 7.81, 33.73], [-5.7, 9.2, 33.09], [-7.79, 6.25, 33.13], [-4.64, 10.66, 32.41], [-6.15, 5.74, 32.32], [1.21, 4.17, 32.12], [-5.3, 8.25, 31.46], [0.04, 1.23, 31.5], [1.09, 6.25, 29.96], [-5.92, 4.67, 30.73], [-3.64, 7.76, 30.61], [-4.54, 6.16, 29.72], [2.02, 3.69, 29.05], [-1.68, 9.05, 28.74]], "largest_force_eV_per_A": 0.035}, "notes_on_the_results": {"warnings": ["Alone, the slab of TeO₃ has states deep in its gap, as a face that isn't fully reconstructed does. Its bare levels, the dipole and the work may therefore be far from a real surface's, and so may the line-up where the crystals hardly bond.", "The joined cell has rearranged, moving an atom of O in TeO₃ by 2.9 Å, and another search could end elsewhere.", "The crystals have begun to react or mix, and the values include that. These atoms have lost at least half of their shortest bonds to their own crystal, and are bonded to the other: 1 O of TeO₃ (from Te to In) and 1 O of TeO₃ (from Te to P)."]}, "run_times": ["structure search with the learned potential PET-MAD and D3 (194 atoms): 817 s on 16 vCPUs (AMD EPYC).", "r²SCAN+rVV10 potentials and edges of a bulk crystal in our DFT code, 2 runs (2 to 8 atoms): 7 to 13 s each on 16 vCPUs (Intel Xeon).", "HSE06 band edges of a bulk crystal in our DFT code, 2 runs (2 to 8 atoms): 11 to 19 s each on 16 vCPUs (AMD EPYC, Intel Xeon).", "r²SCAN+rVV10 relaxation of a slab in our DFT code, 5 runs (66 to 194 atoms): 31 to 878 s each on 16 vCPUs (AMD EPYC, Intel Xeon).", "r²SCAN+rVV10 single point of a slab in our DFT code, 5 runs (66 to 194 atoms): 62 to 278 s each on 16 vCPUs (AMD EPYC, Intel Xeon)."]}